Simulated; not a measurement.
{"property": "local vibrational modes of a defect", "host": "rutile SnO₂", "formula": "SnO2", "defect": "Ga on a site of Sn paired with an interstitial H", "symbol": "Ga_Sn–H_i", "charge": "0", "space_group_of_the_host": "P4_2/mnm", "series": ["Local modes of an interstitial H paired with another defect, in rutile SnO₂", "Local modes of Ga_Sn–H_i in rutile SnO₂, by charge", "Local modes of Ga_Sn–H_i(0) across hosts"], "method": "Every value is calculated by DFT, and not measured, in the plane-wave PAW program VASP 6.6.1, and is in the meta-GGA r²SCAN unless it's under another method's name. The cell has 72 sites, on the lattice of r²SCAN in our DFT code, with one mean-value k-point, a cutoff of 500 eV and the PAW files Ga_d_GW, H_GW, O_GW_new and Sn_d. Each run began with a rough one in PBEsol. The form and spin that it starts from were the lowest at this charge in HSE06, in a search of many sites, shapes and spins in our DFT code, on an earlier build, in which this charge is stable for some Fermi levels. That leaves out states whose carrier spreads into the host's bands. Such a search misses a lower form in about 4% of cases. r²SCAN relaxed that start, and moved the light atom (H#1) by ±0.02 Å along three axes. The other force constants began as the perfect supercell's in r²SCAN, with guessed springs for new bonds. Those that a local mode needs were then calculated, by further moves along it, until at least 95% of it lay along calculated moves. That analysis is by our own code. To compare methods, the screened hybrid HSE06 and the GGAs PBEsol and RPBE were each set to relax the defect in that cell, and to move it there along the highest of those modes, up to three (only the highest of a degenerate set), allowing for a small change in their shape. All keep that one lattice. Each method's own would change its values. A stretch's anharmonic levels solve Schrödinger's equation on r²SCAN's curve along that mode alone. That leaves out its coupling to bends, rotation and the neighbours' own motion, which matters most for H between two atoms or in a strong hydrogen bond. There is no dispersion term, spin–orbit coupling, temperature or zero-point expansion of the lattice.", "lab_check": "For modes of H, r²SCAN passed a check against 43 measured lines, mostly stretches, in Si, Ge, III–V and II–VI compounds and oxides. Taking the anharmonic fundamental where one is given, it was 3.3% off on average and 12% at worst, and its changes between defects in one host were 15% off, with the right sign in all 61 that were over 3%. Ten of those stretches have only a harmonic value, which was 5% too high on average. With the same anharmonic shifts, HSE06 was about 4% off (mostly too high), PBEsol 6% (mostly too low) and RPBE 3%. Over both H and heavier atoms, 45 isotope shifts were 4.6% off. Most of the measured lines were read in abstracts, reviews and tables, and no mode in a gap of the host's bands was among them.", "known_error": "In 95 defects in oxides, nitrides and other crystals with wide gaps, a cell of about twice this size changed local modes by 0.5% on average and 2.6% at most, but for one that relaxed otherwise. A 2×2×2 k-mesh changed those of about 120 defects by 0.2% on average and 3% at most. Harder PAW files at 950 eV changed 115 defects' modes by 0.5% on average and 7% at most. Moving every atom changed three defects' by at most 0.2%. A mode near a band's edge can count as local in one cell and not in another, and one can be missed if it's weakly localised, above all in a gap, or if it lies mostly on a displaced neighbour. Under 1,000 cm⁻¹ HSE06's values, which come from its forces, are now and then rough. ", "definitions": "A local mode here lies outside the perfect crystal's phonon bands (over 1% above their top, or in a gap and 2.5% clear of them), and has at least 30% of its kinetic energy on the light atoms and their neighbours. The defect's other atoms may have modes of their own, which are given apart, and only where they were calculated and lie over 2% above the bands. The point group is that of the atoms within about 3 Å of the defect, to 0.05 Å. Modes that it makes degenerate are given as one, at their mean, since the cell's shape and its k-points can split them, and can lower the point group too. Wavenumbers are harmonic unless they're called anharmonic, and are for each element's commonest isotope. Whether a mode shows in infrared absorption or Raman scattering isn't calculated. A light atom's force constants and own wavenumbers are with every other atom held, along its three principal axes, and aren't lines of a spectrum. Its quartiles are those of the wavenumbers among which its kinetic energy along that axis is shared once all atoms move. Inside the host's bands these are rough, since they rest mostly on the perfect crystal's force constants, and are no sharp lines. A small v is a vacancy.", "notes": ["The perfect host's force constants were calculated with the PAW file Sn_d_GW in place of Sn_d."], "structure_in_r²SCAN": {"shape": "One Ga lies on a 6-fold site of Sn, with 6 O at 1.89 to 2.22 Å and 1 H at 2.35 Å. One H lies between the sites, with 1 O at 0.98 Å. Those two atoms are 2.35 Å apart.", "point_group": "Cs", "atoms_Å": {"H#1": "0.000 0.000 0.000", "O#2": "0.544 0.818 -0.003", "Ga#3": "2.285 -0.558 -0.002", "O#4": "-1.149 -1.807 -0.003", "O#5": "1.228 -1.375 -1.529", "O#6": "1.225 -1.372 1.525"}, "largest_force_left_eV/Å": 0.005}, "electrons_in_r²SCAN": {"net_spin_μB": 0, "least_gap_within_one_spin_at_the_k_point_eV": 3.02, "energies_of_other_net_spins_above_it_unrelaxed_eV": {"2 μB": 3.0}}, "top_of_the_host's_phonon_bands_in_r²SCAN": "774 cm⁻¹, from the force constants of a perfect cell of 120 sites. Those lack the long-range field of the longest longitudinal optical waves, which may lie higher, or in a gap. Without that field a gap among the optical bands can also close, and a mode in it then isn't listed.", "local_modes": [{"r²SCAN_wavenumber_cm⁻¹": 3450, "degeneracy": 1, "lies": "346% above the host's phonon bands", "motion": "It mainly stretches O#2–H#1.", "shares_of_its_kinetic_energy": {"H#1": 0.94, "O#2": 0.06}, "moves_for_a_longest_of_1": {"H#1": "-0.56 -0.83 0.00", "O#2": "0.03 0.05 0.00"}, "changes_of_bonds_with_those_moves": {"H#1–O#2": 1.06}, "direction_of_H#1's_move": "90° from the c axis", "isotopes_in_r²SCAN": [{"change": "D in place of H at H#1", "wavenumber_cm⁻¹": 2511, "shift_cm⁻¹": -938.4, "ratio_of_H's_to_D's": 1.374}, {"change": "¹⁸O in place of ¹⁶O at O#2", "wavenumber_cm⁻¹": 3439, "shift_cm⁻¹": -11.3}], "anharmonic_in_r²SCAN": {"fundamental_cm⁻¹": 3233, "change_from_the_harmonic_%": -6.3, "first_overtone_cm⁻¹": 6224, "fundamental_with_D_cm⁻¹": 2399, "ratio_of_H's_to_D's": 1.348, "change_in_O#2–H#1_in_Å_and_energy_in_eV": ["-0.258 2.864", "-0.129 0.483", "0.000 0.000", "0.129 0.254", "0.258 0.750", "0.388 1.247", "0.517 1.637"], "notes": ["Of the terms that are left out, the neighbours' giving way to its mean pull would by itself lower it by roughly 2%."]}, "by_method_cm⁻¹": {"r²SCAN": 3450, "HSE06": 3546, "PBEsol": 3183, "RPBE": 3266}, "methods'_range_as_%_of_their_mean": 10.8}, {"r²SCAN_wavenumber_cm⁻¹": 1066, "degeneracy": 1, "lies": "38% above the host's phonon bands", "motion": "H#1 moves across its bond to O#2: a bend, or wag.", "shares_of_its_kinetic_energy": {"H#1": 0.96}, "moves_for_a_longest_of_1": {"H#1": "0.83 -0.56 0.00"}, "direction_of_H#1's_move": "90° from the c axis", "isotopes_in_r²SCAN": [{"change": "D in place of H at H#1", "no_value": "It then mixes with other modes, or no longer counts as local."}], "by_method_cm⁻¹": {"r²SCAN": 1066, "HSE06": 1057, "PBEsol": 1049, "RPBE": 1077}, "methods'_range_as_%_of_their_mean": 2.6}, {"r²SCAN_wavenumber_cm⁻¹": 883, "degeneracy": 1, "lies": "14% above the host's phonon bands", "motion": "H#1 moves across its bond to O#2: a bend, or wag.", "shares_of_its_kinetic_energy": {"H#1": 0.87, "O#2": 0.1}, "moves_for_a_longest_of_1": {"H#1": "0.00 0.00 1.00", "O#2": "0.00 0.00 -0.08"}, "direction_of_H#1's_move": "0° from the c axis", "isotopes_in_r²SCAN": [{"change": "D in place of H at H#1", "no_value": "It then mixes with other modes, or no longer counts as local."}, {"change": "¹⁸O in place of ¹⁶O at O#2", "wavenumber_cm⁻¹": 879, "shift_cm⁻¹": -4.6}], "by_method_cm⁻¹": {"r²SCAN": 883, "HSE06": 881, "PBEsol": 883, "RPBE": 912}, "methods'_range_as_%_of_their_mean": 3.5}, {"r²SCAN_wavenumber_cm⁻¹": 429, "degeneracy": 1, "lies": "in the gap between the host's phonon bands, from 390 to 452 cm⁻¹", "motion": "It's mostly a motion of other atoms, with under a tenth of its kinetic energy on H#1.", "shares_of_its_kinetic_energy": {"O#2": 0.53, "O#6": 0.09, "O#5": 0.09, "Ga#3": 0.03}, "moves_for_a_longest_of_1": {"H#1": "-0.15 0.54 -0.04", "O#2": "-0.57 0.82 -0.03", "Ga#3": "-0.09 0.08 0.00", "O#4": "-0.07 -0.02 -0.01", "O#5": "0.27 -0.11 0.28", "O#6": "0.28 -0.13 -0.28"}, "isotopes_in_r²SCAN": [{"change": "¹⁸O in place of ¹⁶O at O#2", "wavenumber_cm⁻¹": 416, "shift_cm⁻¹": -13.1}]}], "light_atoms_in_r²SCAN": [{"atom": "H#1", "neighbours_Å": {"O#2": 0.983}, "nearest_N_O_or_F_that_it_faces": "O#4, at 2.14 Å from it and 3.12 Å from O#2, with an angle of 179° at the H", "principal_axes": [{"axis": "-0.56 -0.83 0.00", "force_constant_eV/Å²": 41.5, "own_wavenumber_cm⁻¹": 3348, "quartiles_cm⁻¹": [3450, 3450, 3450]}, {"axis": "-0.83 0.56 0.00", "force_constant_eV/Å²": 4.09, "own_wavenumber_cm⁻¹": 1051, "quartiles_cm⁻¹": [1070, 1070, 1070]}, {"axis": "0.00 0.00 1.00", "force_constant_eV/Å²": 2.61, "own_wavenumber_cm⁻¹": 840, "quartiles_cm⁻¹": [880, 880, 880]}], "harmonic_zero_point_energy_saved_by_D_meV": 93}], "bonds_by_method_Å": {"H#1–O#2": {"r²SCAN": 0.983, "HSE06": 0.977, "PBEsol": 1.004, "RPBE": 0.993}, "H#1···O#4": {"r²SCAN": 2.142, "HSE06": 2.169, "PBEsol": 2.018, "RPBE": 1.982}}, "host_crystal": {"primitive_cell_Å": ["0.0000 0.0000 3.2007", "4.7596 0.0000 0.0000", "0.0000 4.7596 0.0000"], "supercell_matrices": {"72 sites": [[-3, 0, 0], [1, -2, 0], [0, 1, 2]]}}, "run_times": ["r²SCAN relaxation, force constants and local modes, in VASP, in the small cell (73 atoms): 3,078 s on 16 vCPUs (AMD EPYC).", "HSE06 relaxation and displacements, in VASP, in the small cell (73 atoms): 2,941 s on 32 vCPUs (AMD EPYC).", "PBEsol relaxation and displacements, in VASP, in the small cell (73 atoms): 596 s on 16 vCPUs (Intel Xeon).", "RPBE relaxation and displacements, in VASP, in the small cell (73 atoms): 358 s on 16 vCPUs (AMD EPYC).", "r²SCAN single point at another spin, in VASP, in the small cell (73 atoms): 190 s on 16 vCPUs (AMD EPYC)."]}